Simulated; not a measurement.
{"reaction": "YCl3 + SiH2 → Y(SiH2Cl)Cl2", "what": "Insertion in the gas: SiH2 inserts into the Y–Cl bond.", "about": "One reaction of two uncharged molecules in the gas. The first is a precursor for atomic layer or chemical vapour deposition, a fragment of one or the product of its earlier exchanges, and the other a co-reactant, etchant, by-product or radical that it may meet. Such reactions run where doses overlap, and are only analogues of those on a surface. The reaction was listed by rule, so the same pair may react faster in another way, and its molecules may never have been made. Each is taken as a monomer, though some, such as BH3 and many of Al's, dimerise. Formulas show which atoms are joined, and no multiple bonds.", "method": {"program": "PySCF 2.15.1, in Gaussian basis sets with density fitting. Elements beyond Kr have scalar-relativistic core potentials, and lighter ones no relativity.", "search": "The learned potential OrbMol-v2 searched each molecule's shapes, conformers and spins. It sought the path from random guesses with the bonds half made, and by drawing the free molecules together, and followed each saddle down on both sides. Isomers of one complex are taken to interconvert freely.", "structures": "The lowest few forms of each molecule and the lowest path's saddles were relaxed in ωB97X-D3(BJ), in def2-TZVP with def2-SVP on C and H. So were that path's intermediates, and the reactants' complex and the deepest one where the potential binds them by over 34 kJ/mol, in one whole spin. That functional also gave the harmonic vibrations (by finite differences), the dipoles, the Mayer bond orders and the Hirshfeld charges, whose free atoms are spherical, spin-restricted Hartree–Fock ones.", "energies": "Single points on those structures in def2-TZVPD, with no counterpoise correction. ωB97M-V is the main method, and each molecule has the spin that is lowest in it. Open shells are unrestricted, and so is a singlet saddle, pair's complex or molecule with a partly filled d shell, where ωB97X-D3(BJ) finds that lower. Those states were tested for stability only in that functional, from which the others start. The d⁰ molecules of Cr, Ru and Os were tested too, unless a doubt says otherwise, but are taken as open shells only where all four functionals prefer that by 8 kJ/mol or more, since exact exchange favours it. Other singlet molecules are restricted and untested. r²SCAN has no exact exchange, and usually puts barriers too low. Spin–orbit coupling is left out, but for the levels of free O, OH and halogen atoms, which are from separate first-order PBE0 runs in our DFT code.", "CCSD(T)": "On restricted Hartree–Fock orbitals with a frozen core, in def2-TZVPP, plus MP2's change on going to def2-QZVPP. It isn't extrapolated to a complete basis. Transition metals' outer s and p shells, and the d shells of Ga to Br and In to I, are correlated in these valence bases with no counterpoise correction, which overbinds their saddles and complexes (by up to 26 kJ/mol, or 39%, in a few tests in MP2).", "thermal_terms": "Ideal gases at 1 bar, of rigid rotors with unscaled harmonic vibrations, each in one conformer. The entropy of modes under about 100 cm⁻¹ is damped by Grimme's formula. All the methods share these terms.", "rates": "Transition-state theory from the free reactants over each saddle, with Eckart's tunnelling. That is in series with their meeting, as hard spheres 5 Å across, and with the products' parting, by detailed balance with such a meeting (or for a single product, with its falling apart at kT/h). They're forward rates, in the limit of high pressure, with any complex in a steady state. An error of 10 kJ/mol changes one eightfold at 300 °C. The shared entropies' error can be tenfold too, and isn't in the spread."}, "known_errors": ["Against measurements on small molecules, ωB97M-V missed three of our five marks. Its reaction enthalpies are off by 7 kJ/mol on average (8%) in 27 cases with no transition metal, which passed, and by 20 (24%) in 14 with one, which missed. Its 16 rates of abstraction are off threefold on average, which passed. Its 12 other rates are off twentyfold, and their changes between like cases by 106%, which missed. The worst are its only two of transition metals: Ti(NMe2)4 with NH3 is ten million times too slow, for no known reason, and Fe(CO)4 with H2, which changes spin, 20,000 times too fast. Its 20 activation energies are off by 7 kJ/mol (42%), which missed. In that order CCSD(T), which lacks that Ti case, is off by 6%, 16%, elevenfold, eightfold and 21%. Four more cases have no calculated rate. Nearly all the rates are of silanes and germanes, and none is of Mo, W, Ru, Rh or Ir, nor of an exchange between centres, a silylation, an addition to an oxo or a transfer of O.", "In 47 random cases with a rate, most of them small, a separate search from other random starts gave one over ten times higher in 1 (2%), by 300,000 times, and over ten times lower in 2.", "DFT refines only the potential's lowest saddle for a stage, unless that fails. "], "molecules": {"YCl3": {"spin": "singlet", "reacting_bonds": ["Y–Cl 2.43 Å, order 1.02"], "charges_e": ["Y +0.87"], "dipole_D": 0.06, "symmetry_number": 6}, "SiH2": {"spin": "singlet", "dipole_D": 0.27, "symmetry_number": 2}, "Y(SiH2Cl)Cl2": {"spin": "singlet", "reacting_bonds": ["Y–Si 2.79 Å, order 0.64", "Si–Cl 2.27 Å, order 0.70"], "charges_e": ["Y +0.67", "Si +0.13"], "dipole_D": 2.28, "symmetry_number": 1}}, "the_parted_bond_in_the_product": "Y–Cl 2.62 Å, order 0.53", "reaction_enthalpy_at_298_K_kJ_mol": {"ωB97M-V": -154.7, "PW6B95-D3(BJ)": -168.0, "PBE0-D3(BJ)": -176.3, "r²SCAN-D4": -177.3, "CCSD(T)": -156.6, "range": "22.6 kJ/mol, 14% of their mean size", "signs": "agree"}, "of_which_zero_point_kJ_mol": 14.3, "reaction_entropy_at_298_K_J_mol_K": -147.6, "ωB97M-V_reaction_free_energy_at_1_bar_kJ_mol": {"100 °C": -99.3, "200 °C": -84.1, "300 °C": -69.1, "400 °C": -54.2}, "paths": [{"whole_spin": "singlet", "tries": 64, "path": "The lowest found. A lower one may exist.", "stages": [{"no_barrier": "On the potential the free reactants can fall together into the product with no barrier. ωB97X-D3(BJ) single points at 24 places on that approach, from +0 to -202 kJ/mol over those molecules in their lowest spins, show none over 4 kJ/mol, though one between two of them wouldn't show, and that functional and basis tend to bind more than ωB97M-V does."}]}], "rates": {"no_saddle": "The methods enter only by the reaction's free energy, so their agreement says nothing of the rate's error.", "°C": [100, 200, 300, 400], "log10_rate_constant_cm3_per_molecule_and_s": {"hard spheres": [-9.4, -9.3, -9.3, -9.2]}, "ωB97M-V_log10_chance_per_collision": [0.0, 0.0, 0.0, 0.0], "ωB97M-V_limited_at_300_°C_by": "the reactants' meeting, so this is only a ceiling, and the need to line up can make the real rate far lower"}, "doubts": ["A single product has to lose its energy in collisions, so at a reactor's low pressure the rate can be far lower, or the product may fall apart in another way."], "notes_on_the_results": {"doubts": ["In the product the parted bond is only 0.19 Å longer than it was, so some of it remains, as a bridge or as in a σ complex."]}, "run_times": ["search over shapes, conformers and spins, with the learned potential OrbMol-v2, 3 runs (3 to 7 atoms): 12 to 26 s each on 4 vCPUs (AMD EPYC, Intel Xeon).", "ωB97X-D3(BJ) relaxations and vibrations, and single points in four functionals, in PySCF, 2 runs (4 to 7 atoms): 78 to 180 s each on 8 vCPUs (AMD EPYC).", "ωB97X-D3(BJ) relaxations and vibrations, and single points in four functionals, in PySCF (3 atoms): 13 s on 4 vCPUs (AMD EPYC).", "search for a reaction's path, with the learned potential OrbMol-v2 (7 atoms): 125 s on 16 vCPUs (Intel Xeon).", "ωB97X-D3(BJ) single points along a path, in PySCF (7 atoms): 153 s on 8 vCPUs (Intel Xeon).", "CCSD(T) in a triple-zeta basis, and MP2 in that and a quadruple-zeta one, in PySCF, 2 runs (4 to 7 atoms): 117 to 310 s each on 8 vCPUs (AMD EPYC).", "CCSD(T) in a triple-zeta basis, and MP2 in that and a quadruple-zeta one, in PySCF (3 atoms): 7 s on 4 vCPUs (AMD EPYC)."]}